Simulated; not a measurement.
{"formula": "Fr2Ni3S4", "space_group": "Fmmm", "property": "effective masses", "method": {"name": "r²SCAN+rVV10 without spin–orbit coupling or phonons, as the bare bands' conductivity masses, averaged over each edge's carriers at 300 K", "program": "The DFT code and BoltzTraP2 26.3.1"}, "notes": ["A carrier's mass is the harmonic mean over directions.", "The distance to the next band is the least at one k-point, among the states within 0.1 eV of the edge.", "Values are capped at 50 mₑ. A heavier mass is only rough, and the interpolation's noise can make it far too light.", "Coordinates of k are in the reciprocal axes of the conventional cell.", "The remaining notes are on the crystal's structure and ground state.", "Nearly all the compounds of Fr from which the hull is built are copies of like elements' compounds, so a missing competing phase is likelier than usual.", "The gap in r²SCAN+rVV10 is typically 20 to 30% too narrow, by our tests."], "caution": "Some of these results are doubtful; see the notes after them.", "structure": {"cell": {"a": 5.925, "b": 10.05, "c": 14.883}, "sites": [["Fr", "8i", 0, 0, 0.3357], ["Ni", "4a", 0, 0, 0], ["Ni", "8e", 0.25, 0.25, 0], ["S", "16m", 0, 0.1677, 0.095]], "relaxed_in": "r²SCAN+rVV10", "starting_structure": "a guess, made by putting other elements into another crystal's structure, with its cell estimated from like compounds, by learned potentials and a fit to DFT's volumes"}, "values": {"electron_mass_mₑ": 1.2, "electron_masses_by_direction_mₑ": {"along a": 0.69, "along b": 1.4, "along c": 2.7}, "electron_density_of_states_mass_mₑ": 3.7, "effective_density_of_conduction_states_at_300_K_per_cm3": 1.8e+20, "conduction_bottom_at": "near k = (0.37, 0.03, 0.99)", "distance_to_the_next_conduction_band_eV": 0.22, "hole_mass_mₑ": 3.4, "hole_masses_by_direction_mₑ": {"along a": 2.3, "along b": 2.3, "along c": "over 50"}, "hole_density_of_states_mass_mₑ": 7.3, "effective_density_of_valence_states_at_300_K_per_cm3": 5e+20, "valence_top_at": "near k = (0.69, 0.01, 0.02)", "distance_to_the_next_valence_band_eV": 0.02}, "ground_state": {"method": "r²SCAN+rVV10", "program": "dft", "energy_above_hull_meV_per_atom": 0, "magnetic_order": "none"}, "notes_on_the_results": {"notes": ["Holes, whose edge lies at a point near k = (0.69, 0.01, 0.02): 2.26 mₑ along a, 2.28 along b and 350 along c, with a harmonic mean of 3.39. Their density-of-states mass, with all bands and valleys, is 7.31 mₑ. At the edge's own wavevector, the next band lies 0.24 eV lower. Among the states within 0.1 eV of the edge, that vertical distance falls to about 0.02 eV.", "The gap of these bands, 1.13 eV, is well under HSE06's with spin–orbit coupling, 2.41, but HSE06 can overstate the gaps of such compounds, so either may be the nearer."], "on_the_method": {"known_error": "We have no test on bands as narrow as its holes', whose masses depend strongly on the functional, and whose real carriers often hop as small polarons."}}, "run_times": {"this_property": ["r²SCAN+rVV10 single point with band energies, 2 runs (9 atoms, 48 k-points): 40 s (bands at 2 k-points) and 59 s (bands at 48 k-points) on 4 vCPUs (Intel Xeon).", "r²SCAN+rVV10 single point with band energies, 4 runs (9 atoms, 48 k-points): from 11 s (bands at 273 k-points) to 23 s (bands at 320 k-points) on 16 vCPUs, summing to 75 s.", "BoltzTraP2, band interpolation and Boltzmann transport (9 atoms, 6 bands, 542 irreducible k-points): 7 s on 4 vCPUs (AMD EPYC).", "Together these used 27 vCPU-minutes."]}}